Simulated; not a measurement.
{"material": "Cmcm Ca₃VN₃(100) on Pm-3m Sr₃BiN(100)", "family": "junctions of semiconductors and insulators", "design": {"substrate": "Sr3BiN", "film": "Ca3VN3", "fit": 1}, "method": "One abrupt interface between two stoichiometric slabs in vacuum, at 0 K, with the film strained to the substrate. Indices are on the axes of each space group's standard setting. Each crystal was relaxed beforehand in r²SCAN+rVV10 in VASP. The learned potential PET-MAD ranked its faces and endings, and with D3 chose the arrangement, and but for magnetic metals and some other magnets set the film's thinning and inner displacements and each slab's far face, which DFT holds as they are. r²SCAN+rVV10 in our DFT code (PAW, 480 eV, dipole correction) relaxed up to 6 Å on each side of the interface, and the same atoms of each slab alone, for up to three pairs of endings. The values are those of the pair with the highest work of separation less the cost of its two cuts, which is the potential's less what the bare slabs gain in DFT. Band edges are those of the unstrained bulk crystals in HSE06, plus any spin–orbit shift, lined up by the atoms' potentials in each slab's middle, and followed to the interface along any field there. The spin–orbit shifts of Sr₃BiN are HSE06's own, on that build. They're how far the whole zone's edges move, against the mean potential, when the coupling is turned on.", "check_against_measurements": {"summary": "The valence offsets were compared with published measurements on 103 pairs, whatever face was measured, and the conduction offsets on 40, many of them derived from measured gaps. They were 0.91 and 0.93 eV off (root mean square). Half of the valence offsets were within 0.38 eV, but 19 missed by over 1 eV, and the worst by 3.9 eV. Sorted afterwards, those with a face that is said to be made neutral by a partly filled plane, or with a warning of a field, did no better than predicting no change, and those with a gap of over 6 eV were about 1.2 eV off. The work and the dipole are unchecked. About a fifth of the library was added after this comparison: most of its magnets, ordered alloys and semimetals, every crystal of over 24 atoms, and those with Pr, Nd or a noble gas.", "properties": {"valence offset": {"bar": "missed, with a mean error in a change of 0.92 eV, against a bar of 0.35 and 1.76 for predicting no change", "least_change_taken_as_resolved": "0.95 eV"}, "conduction offset": {"bar": "missed, with a mean error in a change of 0.70 eV, against a bar of 0.35 and 1.42 for predicting no change", "least_change_taken_as_resolved": "0.95 eV"}}}, "warnings": ["Nothing tests how far the two crystals would react in time, or whether this interface could be grown. Other faces, endings or oxygen contents can give very different values."], "caution": "Some of these results are doubtful; see the notes after them.", "substrate": {"formula": "Sr3BiN", "space_group": "Pm-3m", "lattice_lengths_A": [5.209, 5.209, 5.209], "face": "(100)", "cells_in_the_ending": 2, "outer_planes_before_relaxing": "Sr₂N, Sr₂Bi₂ at 2.6 Å", "on_the_relaxed_bare_face": "each element's outermost atom lies at a depth of 0.0 Å for Sr, 0.1 Å for N and 2.4 Å for Bi", "hse06_gap_eV": 0.58, "r2scan_rvv10_gap_without_spin_orbit_coupling_eV": 0.55, "spin_orbit_coupling_included": true, "bare_ionisation_energy_eV": 2.07, "bare_electron_affinity_eV": 1.5}, "film": {"formula": "Ca3VN3", "space_group": "Cmcm", "lattice_lengths_A": [8.495, 10.317, 5.046], "face": "(100)", "cells_in_the_ending": 1, "outer_planes_before_relaxing": "Ca₂N₂, Ca₂V₂N₂ at 1.8 Å", "on_the_relaxed_bare_face": "each element's outermost atom lies at a depth of 0.0 Å for Ca, 0.2 Å for N and 1.8 Å for V", "note": "The lattice lengths are the unstrained crystal's, and the bare levels the strained film's.", "hse06_gap_eV": 1.91, "r2scan_rvv10_gap_without_spin_orbit_coupling_eV": 1.05, "spin_orbit_coupling_included": false, "bare_ionisation_energy_eV": 2.86, "bare_electron_affinity_eV": 0.95}, "fit": "1 cell of Ca₃VN₃(100) on 2 of Sr₃BiN(100), with [001] along [001], in 54.3 Å² and 134 atoms; the film is strained by +3.2% and +1.0% in the plane and −1.1% along its normal", "values": {"valence_offset_eV": -0.51, "conduction_offset_eV": 0.82, "work_of_separation_J_per_m2": 1.83, "shortest_distance_across_A": 2.41, "interface_dipole_eV": 0.27, "alignment": "straddling (type I), with the lower conduction edge in Sr₃BiN and the higher valence edge in Sr₃BiN"}, "standard_errors": {}, "definitions": {"valence_offset_eV": "The film's valence edge less the substrate's.", "conduction_offset_eV": "The film's conduction edge less the substrate's.", "work_of_separation_J_per_m2": "The energy to part the interface into two relaxed slabs, with the film still strained.", "shortest_distance_across_A": "The shortest distance between an atom of the substrate and one of the film.", "interface_dipole_eV": "How far joining raises the film's levels against the substrate's, from where a common vacuum level puts them."}, "search": ["the learned potential PET-MAD, with D3's dispersion, relaxed 32 placings, and has a work of separation of 1.84 J/m² for this one", "Sr₃BiN(100) is made neutral by a partly filled outer plane, and ends, before relaxing and in 2 cells of its face, in Sr₂N, Sr₂Bi₂ at 2.6 Å", "Ca₃VN₃ ends, before relaxing and in one cell of its face, in Ca₂N₂, Ca₂V₂N₂ at 1.8 Å"], "other_endings": [], "bonding": "shortest distance across 2.41 Å (Ca–N, the film's atom first); contacts within 1.17 times their covalent radii and 0.7 Å of both atoms' shortest: Ca–N 3.7 per nm² at 2.41–2.59 Å, N–Sr 9.2 per nm² at 2.59–3.11 Å, V–Sr 3.7 per nm² at 3.09–3.25 Å, Ca–Bi 1.8 per nm² at 3.63 Å", "structure": {"cell_A": [[0.0, 5.209, 0.0], [-10.418, 0.0, 0.0], [0.0, 0.0, 64.8]], "symbols": "Sr Sr N Sr Bi Sr Bi Sr Sr N Sr Sr N Sr Bi Sr Bi Sr Sr N Sr Sr N Sr Bi Sr Bi Sr Sr N Sr Sr N Sr Bi Sr Bi Sr Sr N Sr Sr N Sr Bi Sr Bi Sr Sr N Ca Ca N N Ca Ca V V N N N N Ca Ca Ca Ca N N Ca Ca V V N N N N Ca Ca Ca Ca N N Ca Ca V V N N N N Ca Ca Ca Ca N N Ca Ca V V N N N N Ca Ca Ca Ca N N Ca Ca V V N N N N Ca Ca Ca Ca N N Ca Ca V V N N N N Ca Ca", "substrate_atoms": 50, "positions_from_the_learned_potential_A": [[-0.29, 2.61, 6.98], [-3.16, 0.0, 6.86], [-2.52, 2.59, 6.95], [-2.96, 2.6, 9.38], [-10.41, 5.21, 9.3], [-7.6, 2.6, 9.47], [-5.25, 5.21, 9.63], [-0.03, 2.6, 11.89], [-2.58, 0.0, 11.99], [-2.6, 2.6, 12.06], [-5.19, 2.6, 12.12], [-7.84, 0.0, 12.0], [-7.81, 2.6, 11.92], [-2.6, 2.6, 14.61], [0.0, 0.0, 14.61], [-7.81, 2.6, 14.61], [-5.21, 0.0, 14.61], [0.0, 2.6, 17.21], [-2.6, 0.0, 17.21], [-2.6, 2.6, 17.21], [-5.21, 2.6, 17.21], [-7.81, 0.0, 17.21], [-7.81, 2.6, 17.21], [-2.6, 2.6, 19.82], [0.0, 0.0, 19.82], [-7.81, 2.6, 19.82], [-5.21, 0.0, 19.82], [0.0, 2.6, 22.42], [-2.6, 0.0, 22.42], [-2.6, 2.6, 22.42], [-5.21, 2.6, 22.42], [-7.81, 0.0, 22.42], [-7.81, 2.6, 22.42], [-2.6, 2.6, 25.03], [0.0, 0.0, 25.03], [-7.81, 2.6, 25.03], [-5.21, 0.0, 25.03], [-10.41, 2.61, 27.53], [-2.61, 0.0, 27.62], [-2.6, 2.6, 27.68], [-5.21, 2.6, 27.68], [-7.8, 0.0, 27.61], [-7.81, 2.6, 27.61], [-2.44, 2.6, 30.18], [-0.08, 0.0, 30.09], [-8.01, 2.6, 30.21], [-5.12, 5.21, 30.24], [-5.22, 2.6, 32.54], [-8.05, 5.21, 32.63], [-7.77, 2.6, 32.75], [-5.24, 2.6, 57.94], [-7.33, 5.2, 57.93], [-7.45, 2.59, 57.66], [-5.12, 5.18, 57.66], [-0.02, 0.0, 56.05], [-2.13, 2.61, 56.05], [-4.18, 0.0, 56.15], [-8.39, 2.6, 56.15], [-2.38, 5.2, 56.06], [-10.19, 2.6, 56.06], [-4.97, 0.0, 54.52], [-7.6, 2.6, 54.51], [-7.45, 5.21, 54.37], [-5.12, 2.61, 54.38], [-10.28, 2.61, 53.71], [-2.29, 0.0, 53.71], [-2.35, 2.6, 53.59], [-10.23, 0.01, 53.59], [-5.16, 0.01, 51.98], [-7.41, 2.61, 51.98], [-9.44, 0.02, 51.98], [-3.14, 2.6, 51.98], [-7.61, 5.19, 51.97], [-4.96, 2.62, 51.97], [-10.21, 0.01, 50.34], [-2.36, 2.6, 50.35], [-2.26, 5.2, 50.18], [-10.31, 2.62, 50.19], [-5.1, 2.62, 49.56], [-7.47, 5.2, 49.56], [-7.57, 2.6, 49.4], [-4.99, 0.0, 49.41], [-10.37, 0.01, 47.77], [-2.2, 2.61, 47.77], [-4.23, 0.02, 47.77], [-8.34, 2.6, 47.77], [-2.4, 5.19, 47.77], [-10.17, 2.62, 47.77], [-5.0, 0.01, 46.14], [-7.57, 2.6, 46.14], [-7.47, 5.2, 45.98], [-5.1, 2.62, 45.98], [-10.31, 2.62, 45.36], [-2.26, 5.2, 45.36], [-2.36, 2.6, 45.2], [-10.2, 0.0, 45.2], [-5.16, 0.01, 43.57], [-7.41, 2.61, 43.57], [-9.44, 0.02, 43.57], [-3.14, 2.6, 43.57], [-7.61, 5.19, 43.57], [-4.96, 2.62, 43.57], [-10.21, 0.01, 41.94], [-2.36, 2.6, 41.94], [-2.26, 5.2, 41.78], [-10.31, 2.62, 41.78], [-5.1, 2.62, 41.16], [-7.47, 5.2, 41.16], [-7.57, 2.6, 41.0], [-4.99, 0.0, 41.0], [-10.37, 0.01, 39.37], [-2.2, 2.61, 39.37], [-4.23, 0.02, 39.37], [-8.34, 2.6, 39.37], [-2.4, 5.19, 39.37], [-10.17, 2.62, 39.37], [-5.01, 0.01, 37.73], [-7.54, 2.6, 37.77], [-7.46, 0.0, 37.65], [-5.09, 2.61, 37.54], [-10.33, 2.61, 36.99], [-2.23, 0.0, 36.91], [-2.36, 2.6, 36.67], [-10.23, 0.01, 36.99], [-5.21, 0.01, 35.35], [-7.45, 2.61, 35.12], [-9.46, 0.0, 35.38], [-3.15, 2.61, 35.03], [-7.64, 0.0, 35.27], [-4.96, 2.6, 35.11], [-10.34, 5.15, 33.86], [-2.4, 2.58, 33.38], [-2.07, 0.01, 33.12], [-10.3, 2.61, 33.28]], "relaxed_positions_A": [[-0.29, 2.61, 6.98], [-3.16, 0.0, 6.86], [-2.52, 2.59, 6.95], [-2.96, 2.6, 9.38], [-10.41, 5.21, 9.3], [-7.6, 2.6, 9.47], [-5.25, 5.21, 9.63], [-0.03, 2.6, 11.89], [-2.58, 0.0, 11.99], [-2.6, 2.6, 12.06], [-5.19, 2.6, 12.12], [-7.84, 0.0, 12.0], [-7.81, 2.6, 11.92], [-2.6, 2.6, 14.61], [0.0, 0.0, 14.61], [-7.81, 2.6, 14.61], [-5.21, 0.0, 14.61], [0.0, 2.6, 17.21], [-2.6, 0.0, 17.21], [-2.6, 2.6, 17.21], [-5.21, 2.6, 17.21], [-7.81, 0.0, 17.21], [-7.81, 2.6, 17.21], [-2.6, 2.6, 19.82], [0.0, 0.0, 19.82], [-7.81, 2.6, 19.82], [-5.21, 0.0, 19.82], [0.0, 2.6, 22.42], [-2.6, 0.0, 22.42], [-2.6, 2.6, 22.42], [-5.21, 2.6, 22.42], [-7.81, 0.0, 22.42], [-7.81, 2.6, 22.42], [-2.6, 2.6, 25.03], [0.0, 0.0, 25.03], [-7.81, 2.6, 25.03], [-5.21, 0.0, 25.03], [-10.42, 2.6, 27.54], [-2.61, -0.0, 27.63], [-2.6, 2.6, 27.69], [-5.21, 2.6, 27.7], [-7.81, -0.0, 27.61], [-7.81, 2.6, 27.61], [-2.43, 2.6, 30.22], [-0.06, 0.0, 30.08], [-8.03, 2.6, 30.2], [-5.12, 5.21, 30.26], [-5.25, 2.6, 32.52], [-8.05, 5.21, 32.63], [-7.77, 2.6, 32.73], [-5.24, 2.6, 57.95], [-7.32, 5.2, 57.94], [-7.45, 2.59, 57.67], [-5.11, 5.18, 57.67], [-0.01, 0.0, 56.06], [-2.12, 2.61, 56.06], [-4.18, -0.0, 56.16], [-8.38, 2.6, 56.16], [-2.37, 5.2, 56.07], [-10.18, 2.6, 56.07], [-4.96, 0.0, 54.53], [-7.59, 2.6, 54.52], [-7.44, 5.21, 54.38], [-5.11, 2.61, 54.39], [-10.27, 2.61, 53.73], [-2.28, 0.0, 53.73], [-2.34, 2.6, 53.6], [-10.22, 0.0, 53.6], [-5.15, 0.01, 51.99], [-7.4, 2.6, 51.99], [-9.43, 0.02, 51.99], [-3.13, 2.6, 51.99], [-7.6, 5.19, 51.98], [-4.95, 2.62, 51.99], [-10.2, 0.01, 50.36], [-2.35, 2.6, 50.36], [-2.25, 5.2, 50.2], [-10.3, 2.62, 50.2], [-5.09, 2.62, 49.57], [-7.46, 5.2, 49.57], [-7.56, 2.6, 49.41], [-4.98, 0.0, 49.42], [-10.36, 0.01, 47.78], [-2.19, 2.6, 47.78], [-4.22, 0.02, 47.78], [-8.34, 2.6, 47.78], [-2.4, 5.19, 47.78], [-10.16, 2.62, 47.78], [-4.99, 0.01, 46.15], [-7.56, 2.6, 46.15], [-7.46, 5.2, 45.99], [-5.09, 2.62, 45.99], [-10.3, 2.62, 45.37], [-2.25, 5.2, 45.37], [-2.35, 2.6, 45.21], [-10.19, 0.0, 45.21], [-5.15, 0.01, 43.58], [-7.4, 2.6, 43.58], [-9.43, 0.02, 43.58], [-3.13, 2.6, 43.58], [-7.6, 5.19, 43.58], [-4.95, 2.62, 43.58], [-10.2, 0.01, 41.95], [-2.35, 2.6, 41.95], [-2.25, 5.2, 41.79], [-10.3, 2.62, 41.79], [-5.09, 2.62, 41.17], [-7.46, 5.2, 41.17], [-7.56, 2.6, 41.01], [-4.98, 0.0, 41.01], [-10.36, 0.01, 39.38], [-2.19, 2.6, 39.38], [-4.22, 0.02, 39.38], [-8.34, 2.6, 39.38], [-2.4, 5.19, 39.38], [-10.16, 2.62, 39.38], [-4.99, 0.0, 37.74], [-7.52, 2.61, 37.78], [-7.47, 0.0, 37.67], [-5.07, 2.61, 37.55], [-10.31, 2.61, 36.98], [-2.24, 0.0, 36.89], [-2.39, 2.61, 36.64], [-10.22, 0.0, 37.0], [-5.23, 0.01, 35.35], [-7.46, 2.61, 35.12], [-9.46, 0.01, 35.38], [-3.16, 2.61, 35.01], [-7.63, 0.0, 35.28], [-4.97, 2.6, 35.09], [-10.35, 5.15, 33.87], [-2.44, 2.59, 33.33], [-2.06, 0.0, 33.1], [-10.29, 2.62, 33.31]], "largest_force_eV_per_A": 0.074}, "notes_on_the_results": {"warnings": ["Sr₃BiN's bare levels, and so the dipole, are those of its partly filled plane, and may be far from a real surface's. So may the line-up, where the crystals hardly bond.", "The comparison with measurements had no search of the whole zone, and took every spin–orbit shift from r²SCAN, so it doesn't test how the edges of Sr₃BiN are found here."]}, "run_times": ["structure search with the learned potential PET-MAD and D3 (134 atoms): 235 s on 16 vCPUs (AMD EPYC).", "r²SCAN+rVV10 potentials and edges of a bulk crystal in our DFT code, 2 runs (5 to 14 atoms): 5 s each on 16 vCPUs (AMD EPYC).", "HSE06 band edges of a bulk crystal in our DFT code, 2 runs (5 to 14 atoms): 6 to 10 s each on 16 vCPUs (AMD EPYC).", "r²SCAN+rVV10 relaxation of a slab in our DFT code, 3 runs (50 to 134 atoms): 151 to 762 s each on 16 vCPUs (Intel Xeon).", "r²SCAN+rVV10 single point of a slab in our DFT code, 3 runs (50 to 134 atoms): 54 to 337 s each on 16 vCPUs (Intel Xeon).", "HSE06 band edges of Sr₃BiN, at listed points and over the zone, in our DFT code (5 atoms): 8 s on 16 vCPUs (AMD EPYC).", "HSE06 band edges of Sr₃BiN over the zone, without and with spin–orbit coupling, each started from r²SCAN, in our DFT code (5 atoms): 65 s on 16 vCPUs (Intel Xeon).", "HSE06 band edges of Ca₃VN₃, at listed points and over the zone, in our DFT code (14 atoms): 16 s on 16 vCPUs (AMD EPYC)."]}